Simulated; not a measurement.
{"material": "R-3m KHoS₂(10-14) on I-42d ZnSnAs₂(110)", "family": "junctions of semiconductors and insulators", "design": {"substrate": "ZnSnAs2", "film": "KHoS2", "fit": 1}, "method": "One abrupt interface between two stoichiometric slabs in vacuum, at 0 K, with the film strained to the substrate. Indices are on the axes of each space group's standard setting. Each crystal was relaxed beforehand in r²SCAN+rVV10 in VASP. The learned potential PET-MAD ranked its faces and endings, and with D3 chose the arrangement, and but for magnetic metals and some other magnets set the film's thinning and inner displacements and each slab's far face, which DFT holds as they are. r²SCAN+rVV10 in our DFT code (PAW, 480 eV, dipole correction) relaxed up to 6 Å on each side of the interface, and the same atoms of each slab alone, for up to three pairs of endings. The values are those of the pair with the highest work of separation less the cost of its two cuts, which is the potential's less what the bare slabs gain in DFT. Band edges are those of the unstrained bulk crystals in HSE06, plus any spin–orbit shift from r²SCAN in VASP, lined up by the atoms' potentials in each slab's middle, and followed to the interface along any field there.", "check_against_measurements": {"summary": "The valence offsets were compared with published measurements on 103 pairs, whatever face was measured, and the conduction offsets on 40, many of them derived from measured gaps. They were 0.91 and 0.93 eV off (root mean square). Half of the valence offsets were within 0.38 eV, but 19 missed by over 1 eV, and the worst by 3.9 eV. Sorted afterwards, those with a face that is said to be made neutral by a partly filled plane, or with a warning of a field, did no better than predicting no change, and those with a gap of over 6 eV were about 1.2 eV off. The work and the dipole are unchecked. About a fifth of the library was added after this comparison: most of its magnets, ordered alloys and semimetals, every crystal of over 24 atoms, and those with Pr, Nd or a noble gas.", "properties": {"valence offset": {"bar": "missed, with a mean error in a change of 0.92 eV, against a bar of 0.35 and 1.76 for predicting no change", "least_change_taken_as_resolved": "0.95 eV"}, "conduction offset": {"bar": "missed, with a mean error in a change of 0.70 eV, against a bar of 0.35 and 1.42 for predicting no change", "least_change_taken_as_resolved": "0.95 eV"}}}, "known_limit": "Where our DFT code holds a lanthanide's 4f shell in the core, it uses pslibrary's PAW files with an added f projector. That projector was set by agreement with VASP, so a repeat in VASP isn't wholly independent. Our DFT code often warns that a k-mesh, which is shifted off Γ, lacks the crystal's symmetry. For 107 bulk crystals with that warning, the HSE06 gaps were within 0.1 eV of VASP's. Its effect on the slabs is untested.", "warnings": ["The 4f electrons of Ho are held in the core, as for a trivalent atom, by pslibrary's PAW files with an added f projector that was set by agreement with VASP.", "Nothing tests how far the two crystals would react in time, or whether this interface could be grown. Other faces, endings or oxygen contents can give very different values."], "substrate": {"formula": "ZnSnAs2", "space_group": "I-42d", "lattice_lengths_A": [5.851, 5.851, 11.709], "face": "(110)", "cells_in_the_ending": 1, "outer_planes_before_relaxing": "ZnSnAs₂, ZnSnAs₂ at 2.2 Å", "on_the_relaxed_bare_face": "each element's outermost atom lies at a depth of 0.0 Å for As, 0.7 Å for Sn and 0.8 Å for Zn", "hse06_gap_eV": 0.64, "r2scan_rvv10_gap_without_spin_orbit_coupling_eV": 0.35, "spin_orbit_coupling_included": true, "bare_ionisation_energy_eV": 5.12, "bare_electron_affinity_eV": 4.48}, "film": {"formula": "KHoS2", "space_group": "R-3m", "lattice_lengths_A": [4.0, 4.0, 21.816], "face": "(10-14)", "cells_in_the_ending": 1, "outer_planes_before_relaxing": "KHoS, S at 0.4 Å, KHoS at 3.0 Å", "on_the_relaxed_bare_face": "each element's outermost atom lies at a depth of 0.0 Å for K, 0.1 Å for S and 0.5 Å for Ho", "note": "The lattice lengths are the unstrained crystal's, and the bare levels the strained film's.", "hse06_gap_eV": 3.18, "r2scan_rvv10_gap_without_spin_orbit_coupling_eV": 2.65, "spin_orbit_coupling_included": true, "bare_ionisation_energy_eV": 5.17, "bare_electron_affinity_eV": 1.99}, "fit": "3 cells of KHoS₂(10-14) on 2 of ZnSnAs₂(110), with [20-2-1] along [1-10], in 96.9 Å² and 172 atoms; the film is strained by −2.4% and −4.0% in the plane and +1.5% along its normal", "values": {"valence_offset_eV": -1.18, "conduction_offset_eV": 1.36, "work_of_separation_J_per_m2": 0.52, "shortest_distance_across_A": 2.49, "interface_dipole_eV": -1.13, "alignment": "straddling (type I), with the lower conduction edge in ZnSnAs₂ and the higher valence edge in ZnSnAs₂"}, "standard_errors": {}, "definitions": {"valence_offset_eV": "The film's valence edge less the substrate's.", "conduction_offset_eV": "The film's conduction edge less the substrate's.", "work_of_separation_J_per_m2": "The energy to part the interface into two relaxed slabs, with the film still strained.", "shortest_distance_across_A": "The shortest distance between an atom of the substrate and one of the film.", "interface_dipole_eV": "How far joining raises the film's levels against the substrate's, from where a common vacuum level puts them."}, "search": ["the learned potential PET-MAD, with D3's dispersion, relaxed 32 placings, and has a work of separation of 0.55 J/m² for this one", "ZnSnAs₂ ends, before relaxing and in one cell of its face, in ZnSnAs₂, ZnSnAs₂ at 2.2 Å", "KHoS₂ ends, before relaxing and in one cell of its face, in KHoS, S at 0.4 Å, KHoS at 3.0 Å", "the potential has no spin, and was given Y in place of Ho"], "other_endings": [], "bonding": "shortest distance across 2.49 Å (S–Zn, the film's atom first); contacts within 1.17 times their covalent radii and 0.7 Å of both atoms' shortest: S–Zn 1.0 per nm² at 2.49 Å, S–Sn 1.0 per nm² at 2.60 Å, Ho–As 2.1 per nm² at 2.98–3.00 Å, K–As 3.1 per nm² at 3.12–3.51 Å, K–Zn 1.0 per nm² at 3.75 Å", "structure": {"cell_A": [[4.775, 6.757, 0.0], [-9.562, 6.757, 0.0], [0.0, 0.0, 56.0]], "symbols": "As Zn Sn As As Zn Sn As As Zn Sn As As Zn Sn As As Zn Sn As As Zn Sn As As Zn Sn As As Zn Sn As As Zn Sn As As Zn Sn As As Zn Sn As As Zn Sn As As Zn Sn As As Zn Sn As As Zn Sn As As Zn Sn As As Zn Sn As As Zn Sn As As Zn Sn As As Zn Sn As As Zn Sn As As Zn Sn As S K Ho S S K Ho S S K Ho S S K Ho S S K Ho S S K Ho S S K Ho S S K Ho S S K Ho S S K Ho S S K Ho S S K Ho S S K Ho S S K Ho S S K Ho S S K Ho S S K Ho S S K Ho S S K Ho S S K Ho S S K Ho S", "substrate_atoms": 88, "positions_from_the_learned_potential_A": [[-4.71, 10.83, 7.02], [-6.89, 9.85, 7.69], [-9.19, 6.59, 7.65], [-6.96, 7.55, 6.97], [1.25, 4.32, 9.2], [-6.06, 6.8, 9.15], [-3.58, 10.11, 9.28], [-3.69, 7.49, 9.41], [-7.22, 7.52, 11.24], [-4.78, 13.5, 11.38], [-7.17, 10.14, 11.36], [-4.71, 11.05, 11.47], [-3.53, 7.68, 13.33], [-1.2, 3.38, 13.42], [-5.98, 6.76, 13.42], [1.14, 4.14, 13.52], [-4.84, 10.9, 15.39], [2.39, 3.38, 15.49], [-0.0, 0.0, 15.49], [-7.12, 7.68, 15.59], [1.25, 4.3, 17.46], [-5.98, 6.76, 17.56], [-1.2, 3.38, 17.56], [-3.65, 7.52, 17.66], [-7.23, 7.52, 19.53], [-0.0, 0.0, 19.63], [2.39, 3.38, 19.63], [-4.73, 11.06, 19.73], [-3.53, 7.68, 21.6], [-3.59, 10.14, 21.7], [-5.98, 6.76, 21.7], [1.14, 4.14, 21.79], [-4.88, 10.91, 23.63], [2.34, 3.42, 23.82], [4.75, 6.77, 23.77], [-7.15, 7.71, 23.83], [1.31, 4.3, 25.91], [1.09, 6.74, 25.97], [-1.17, 3.45, 25.86], [-3.69, 7.5, 25.9], [-7.02, 7.3, 27.9], [-9.21, 6.64, 27.3], [-6.8, 9.83, 27.83], [-4.49, 11.04, 27.89], [-2.31, 4.08, 7.02], [0.28, 9.85, 7.69], [-2.02, 6.59, 7.65], [0.21, 7.55, 6.97], [-5.92, 4.32, 9.2], [1.11, 6.8, 9.15], [-1.18, 3.35, 9.28], [3.48, 7.49, 9.41], [-0.05, 7.52, 11.24], [-2.39, 6.75, 11.38], [-4.77, 3.39, 11.36], [-2.32, 4.29, 11.47], [-1.14, 0.92, 13.33], [-3.59, 10.14, 13.42], [1.19, 6.76, 13.42], [-1.26, 10.9, 13.52], [-2.45, 4.14, 15.39], [-4.78, 3.38, 15.49], [-2.39, 6.76, 15.49], [0.05, 7.68, 15.59], [-5.92, 4.3, 17.46], [1.19, 6.76, 17.56], [-3.59, 10.14, 17.56], [3.52, 7.52, 17.66], [-0.06, 7.52, 19.53], [-2.39, 6.76, 19.63], [-4.78, 3.38, 19.63], [-2.34, 4.3, 19.73], [-1.14, 0.92, 21.6], [-1.2, 3.38, 21.7], [1.19, 6.76, 21.7], [-1.26, 10.9, 21.79], [-2.41, 4.14, 23.65], [0.05, 10.09, 23.7], [-2.39, 6.75, 23.77], [0.07, 7.64, 23.9], [-5.92, 4.34, 25.58], [-6.03, 6.8, 25.78], [-3.53, 10.07, 25.7], [3.43, 7.58, 25.92], [-0.09, 7.47, 28.02], [-2.5, 6.86, 27.95], [0.18, 9.92, 27.43], [-2.36, 4.3, 28.02], [-8.01, 8.11, 48.99], [1.31, 4.39, 49.03], [-1.04, 1.08, 48.55], [-5.33, 11.91, 48.56], [-1.07, 1.02, 45.89], [-7.71, 8.53, 45.81], [-5.36, 11.86, 45.79], [1.55, 4.74, 45.58], [-5.32, 11.92, 43.01], [-0.8, 1.4, 42.8], [1.59, 4.78, 42.8], [-7.43, 8.9, 42.58], [1.61, 4.84, 40.05], [-5.02, 12.33, 39.83], [-7.41, 8.95, 39.83], [-0.49, 1.81, 39.61], [-7.38, 9.01, 37.08], [1.92, 5.24, 36.86], [-0.47, 1.87, 36.86], [-4.72, 12.74, 36.64], [-0.42, 1.92, 34.13], [-7.12, 9.41, 33.77], [-4.65, 12.82, 33.84], [2.24, 5.66, 33.75], [-4.66, 12.91, 31.11], [-6.41, 6.89, 30.93], [2.21, 5.79, 31.1], [-6.83, 9.98, 30.42], [-1.63, 3.61, 48.99], [-1.88, 6.65, 49.03], [-4.22, 3.33, 48.55], [1.05, 7.41, 48.56], [-4.26, 3.27, 45.89], [-1.34, 4.03, 45.81], [1.01, 7.36, 45.79], [-1.63, 6.99, 45.58], [1.05, 7.42, 43.01], [-3.99, 3.65, 42.8], [-1.6, 7.03, 42.8], [-1.06, 4.39, 42.58], [-1.57, 7.09, 40.05], [1.35, 7.83, 39.83], [-1.03, 4.45, 39.83], [-3.68, 4.06, 39.61], [-1.01, 4.51, 37.08], [-1.27, 7.5, 36.86], [-3.66, 4.12, 36.86], [1.66, 8.24, 36.64], [-3.63, 4.2, 34.11], [-0.69, 4.91, 33.92], [1.71, 8.33, 33.9], [-0.97, 7.92, 33.64], [1.8, 8.41, 31.21], [-0.25, 2.36, 30.04], [-0.83, 7.92, 30.85], [-0.34, 5.32, 30.9], [-4.82, 5.86, 48.99], [-5.06, 8.9, 49.03], [-7.41, 5.58, 48.55], [-2.14, 9.66, 48.56], [-7.45, 5.53, 45.89], [-4.52, 6.28, 45.81], [-2.17, 9.61, 45.79], [-4.82, 9.24, 45.58], [-2.14, 9.67, 43.01], [-7.17, 5.91, 42.8], [-4.78, 9.28, 42.8], [-4.25, 6.65, 42.58], [-4.76, 9.34, 40.05], [-1.83, 10.08, 39.83], [-4.22, 6.7, 39.83], [-6.87, 6.32, 39.61], [-4.2, 6.76, 37.08], [-4.46, 9.75, 36.86], [-6.84, 6.37, 36.86], [-1.53, 10.49, 36.64], [-6.77, 6.43, 34.09], [-3.86, 7.18, 33.91], [-1.5, 10.53, 33.83], [-4.18, 10.14, 33.51], [-1.42, 10.61, 31.06], [-3.28, 4.67, 31.0], [-4.05, 10.28, 30.75], [-3.45, 7.66, 30.07]], "relaxed_positions_A": [[-4.71, 10.83, 7.02], [-6.89, 9.85, 7.69], [-9.19, 6.59, 7.65], [-6.96, 7.55, 6.97], [1.25, 4.32, 9.2], [-6.06, 6.8, 9.15], [-3.58, 10.11, 9.28], [-3.69, 7.49, 9.41], [-7.22, 7.52, 11.24], [-4.78, 13.5, 11.38], [-7.17, 10.14, 11.36], [-4.71, 11.05, 11.47], [-3.53, 7.68, 13.33], [-1.2, 3.38, 13.42], [-5.98, 6.76, 13.42], [1.14, 4.14, 13.52], [-4.84, 10.9, 15.39], [2.39, 3.38, 15.49], [0.0, 0.0, 15.49], [-7.12, 7.68, 15.59], [1.25, 4.3, 17.46], [-5.98, 6.76, 17.56], [-1.2, 3.38, 17.56], [-3.65, 7.52, 17.66], [-7.23, 7.52, 19.53], [0.0, 0.0, 19.63], [2.39, 3.38, 19.63], [-4.73, 11.06, 19.73], [-3.53, 7.68, 21.6], [-3.59, 10.14, 21.7], [-5.98, 6.76, 21.7], [1.14, 4.14, 21.79], [-4.87, 10.91, 23.65], [2.34, 3.44, 23.84], [4.74, 6.76, 23.77], [-7.16, 7.73, 23.82], [1.32, 4.31, 25.95], [1.08, 6.76, 25.98], [-1.16, 3.45, 25.86], [-3.68, 7.48, 25.92], [-7.01, 7.27, 27.91], [-9.2, 6.65, 27.29], [-6.78, 9.81, 27.85], [-4.49, 11.05, 27.91], [-2.31, 4.08, 7.02], [0.28, 9.85, 7.69], [-2.02, 6.59, 7.65], [0.21, 7.55, 6.97], [-5.92, 4.32, 9.2], [1.11, 6.8, 9.15], [-1.18, 3.35, 9.28], [3.48, 7.49, 9.41], [-0.05, 7.52, 11.24], [-2.39, 6.75, 11.38], [-4.77, 3.39, 11.36], [-2.32, 4.29, 11.47], [-1.14, 0.92, 13.33], [-3.59, 10.14, 13.42], [1.19, 6.76, 13.42], [-1.26, 10.9, 13.52], [-2.45, 4.14, 15.39], [-4.78, 3.38, 15.49], [-2.39, 6.76, 15.49], [0.05, 7.68, 15.59], [-5.92, 4.3, 17.46], [1.19, 6.76, 17.56], [-3.59, 10.14, 17.56], [3.52, 7.52, 17.66], [-0.06, 7.52, 19.53], [-2.39, 6.76, 19.63], [-4.78, 3.38, 19.63], [-2.34, 4.3, 19.73], [-1.14, 0.92, 21.6], [-1.2, 3.38, 21.7], [1.19, 6.76, 21.7], [-1.26, 10.9, 21.79], [-2.4, 4.15, 23.66], [0.06, 10.09, 23.71], [-2.39, 6.75, 23.77], [0.07, 7.65, 23.89], [-5.92, 4.36, 25.59], [-6.03, 6.81, 25.76], [-3.52, 10.07, 25.72], [3.43, 7.58, 25.92], [-0.05, 7.48, 28.06], [-2.44, 6.85, 27.96], [0.2, 9.92, 27.42], [-2.34, 4.3, 28.03], [-8.02, 8.08, 48.96], [1.3, 4.36, 49.0], [-1.05, 1.04, 48.51], [-5.34, 11.88, 48.52], [-1.09, 0.99, 45.85], [-7.72, 8.5, 45.78], [-5.37, 11.83, 45.76], [1.54, 4.71, 45.54], [-5.34, 11.89, 42.98], [-0.81, 1.37, 42.76], [1.58, 4.75, 42.76], [-7.45, 8.87, 42.54], [1.6, 4.8, 40.01], [-5.03, 12.3, 39.79], [-7.42, 8.92, 39.79], [-0.51, 1.78, 39.57], [-7.39, 8.98, 37.04], [1.91, 5.21, 36.83], [-0.48, 1.84, 36.83], [-4.73, 12.71, 36.61], [-0.43, 1.89, 34.11], [-7.12, 9.4, 33.76], [-4.66, 12.81, 33.83], [2.24, 5.65, 33.73], [-4.66, 12.89, 31.11], [-6.41, 6.88, 30.94], [2.22, 5.79, 31.11], [-6.82, 9.99, 30.44], [-1.65, 3.58, 48.96], [-1.89, 6.61, 49.0], [-4.23, 3.3, 48.51], [1.04, 7.38, 48.52], [-4.27, 3.24, 45.85], [-1.35, 4.0, 45.78], [1.0, 7.32, 45.76], [-1.65, 6.96, 45.54], [1.04, 7.39, 42.98], [-4.0, 3.62, 42.76], [-1.61, 7.0, 42.76], [-1.07, 4.36, 42.54], [-1.58, 7.06, 40.01], [1.34, 7.8, 39.79], [-1.04, 4.42, 39.79], [-3.69, 4.03, 39.57], [-1.02, 4.47, 37.04], [-1.28, 7.47, 36.83], [-3.67, 4.09, 36.83], [1.65, 8.21, 36.61], [-3.64, 4.17, 34.1], [-0.69, 4.88, 33.91], [1.7, 8.32, 33.89], [-0.97, 7.91, 33.64], [1.79, 8.39, 31.22], [-0.25, 2.35, 30.06], [-0.83, 7.91, 30.9], [-0.33, 5.33, 30.9], [-4.83, 5.83, 48.96], [-5.08, 8.87, 49.0], [-7.42, 5.55, 48.51], [-2.15, 9.63, 48.52], [-7.46, 5.5, 45.85], [-4.54, 6.25, 45.78], [-2.18, 9.58, 45.76], [-4.83, 9.21, 45.54], [-2.15, 9.64, 42.98], [-7.18, 5.88, 42.76], [-4.8, 9.25, 42.76], [-4.26, 6.62, 42.54], [-4.77, 9.31, 40.01], [-1.84, 10.05, 39.79], [-4.23, 6.67, 39.79], [-6.88, 6.28, 39.57], [-4.21, 6.73, 37.04], [-4.47, 9.72, 36.83], [-6.85, 6.34, 36.83], [-1.54, 10.46, 36.61], [-6.78, 6.4, 34.08], [-3.87, 7.16, 33.89], [-1.5, 10.52, 33.83], [-4.18, 10.13, 33.49], [-1.41, 10.59, 31.06], [-3.28, 4.66, 31.01], [-4.03, 10.27, 30.77], [-3.43, 7.68, 30.09]], "largest_force_eV_per_A": 0.015}, "notes_on_the_results": {"warnings": ["In the slab of KHoS₂, the elements' potentials have shifted from the bulk's by amounts that differ by 0.26 eV, and their mean places its edges."]}, "run_times": ["structure search with the learned potential PET-MAD and D3 (172 atoms): 283 s on 16 vCPUs (AMD EPYC).", "r²SCAN+rVV10 potentials and edges of a bulk crystal in our DFT code, 2 runs (4 to 8 atoms): 6 s each on 16 vCPUs (AMD EPYC).", "HSE06 band edges of a bulk crystal in our DFT code (8 atoms): 9 s on 16 vCPUs (AMD EPYC).", "HSE06 band edges of a bulk crystal in our DFT code (4 atoms): 18 s on 16 vCPUs (AMD EPYC).", "r²SCAN+rVV10 relaxation of a slab in our DFT code, 3 runs (84 to 172 atoms): 54 to 602 s each on 16 vCPUs (AMD EPYC).", "r²SCAN+rVV10 single point of a slab in our DFT code, 3 runs (84 to 172 atoms): 57 to 413 s each on 16 vCPUs (AMD EPYC)."]}